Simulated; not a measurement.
{"formula": "La5RuSn3", "space_group": "P6_3/mcm", "property": "Bader charges", "method": {"name": "r²SCAN, with Bader's analysis of the density", "program": "our DFT code", "known_error": "In our tests on over 100 crystals, our DFT code's and VASP's mean charges of an element differed by 0.01 e in the median, and by about 0.3 e at most, in perchlorates, where our DFT code's match a calculation with all the electrons."}, "notes": ["Sites are numbered by element in the order of the structure's list, and are given only where an element's atoms differ by 0.05 e or more.", "A Bader charge is not an oxidation state: in a salt it's usually smaller, and in an alloy it also counts how the atoms share the space.", "Our own script averages the atoms' charges, and gives any maximum of the density on a bond between two like atoms of a non-metal or metalloid to those atoms.", "Electrons between the atoms, as in an electride, count as an atom's unless the density has a maximum there.", "The values leave out spin–orbit coupling."], "values": {"mean_charges_e": {"La": 1.31, "Ru": -1.54, "Sn": -1.67}, "charges_of_unlike_sites_e": {"La1": 1.27, "La2": 1.33}, "mean_basin_volumes_Å3": {"La": 25.7, "Ru": 27.8, "Sn": 43.1}}, "structure": {"cell": {"a": 9.65, "c": 7.084}, "sites": [["La", "4d", "1/3", "2/3", 0], ["La", "6g", 0.2331, 0, 0.25], ["Ru", "2b", 0, 0, 0], ["Sn", "6g", 0.5912, 0, 0.25]], "relaxed_in": "r²SCAN", "starting_structure": "a guess, made by putting other elements into another crystal's structure, and relaxing or resizing it with learned potentials"}, "ground_state": {"method": "r²SCAN", "program": "our DFT code", "energy_above_hull_meV_per_atom": 67, "magnetic_order": "none"}, "run_times": {"this_property": ["Our DFT code, r²SCAN single point with Bader charges (18 atoms, 175 k-points): 61 s on 4 vCPUs (Intel Xeon)."]}}